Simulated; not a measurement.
{"formula": "Ga2Sn2Se5", "space_group": "Pna2_1", "property": "band gap", "method": {"name": "HSE06, without phonons or spin–orbit coupling, but for the values that name the coupling", "program": "dft", "known_error": "In our tests on 150 semiconductors to which it gave 1 to 4 eV, HSE06 missed the measured gap by 0.3 eV on average, and was up to about 1 eV too narrow in ionic ones."}, "notes": ["HSE06's band edges were sought on its k-mesh, at points where the ground state's bands lie at or near their edges, and where its own levels pointed to a narrower gap. So a place that symmetry doesn't fix is usually taken from those bands, and is only rough.", "The change that spin–orbit coupling makes to the gap is from HSE06 made self-consistent with it.", "In our tests on 16 gaps under 4 eV, HSE06 with the coupling was 0.2 eV narrower than measured on average, and it can be 1 eV narrower in an ionic crystal.", "Coordinates of k are in the reciprocal axes of the conventional cell."], "structure": {"cell": {"a": 12.887, "b": 6.513, "c": 11.386}, "sites": [["Ga", "4a", 0.178, 0.1519, 0], ["Ga", "4a", 0.2273, 0.6449, 0.1679], ["Sn", "4a", 0.0243, 0.4408, 0.5248], ["Sn", "4a", 0.0377, 0.0567, 0.2946], ["Se", "4a", -0.003, 0.1395, 0.0568], ["Se", "4a", 0.0523, 0.6424, 0.2474], ["Se", "4a", 0.1774, 0.9597, 0.8172], ["Se", "4a", 0.2148, 0.4963, 0.6504], ["Se", "4a", 0.2238, 0.5021, 0.9745]], "relaxed_in": "r²SCAN+rVV10", "starting_structure": "a guess, made by putting other elements into another crystal's structure, and relaxing or resizing it with learned potentials"}, "values": {"band_gap_eV": 1.85, "gap_type": "indirect", "valence_top_at": "Γ", "conduction_bottom_at": "near k = (0.47, 0.35, 0.03)", "least_direct_gap_eV": 1.99, "least_direct_gap_at": "near k = (0, 0.3, 0)", "band_gap_with_spin_orbit_eV": 1.77, "least_direct_gap_with_spin_orbit_eV": 1.94}, "ground_state": {"method": "r²SCAN+rVV10", "program": "dft", "energy_above_hull_meV_per_atom": 0, "band_gap_eV": 1.55, "band_gap_with_spin_orbit_eV": 1.47, "magnetic_order": "none"}, "run_times": {"this_property": ["HSE06 single point with band energies, 2 runs (36 atoms): 95 s (4 k-points, bands at 2 k-points) and 3.8 min (8 k-points, bands at 7 k-points) on 32 vCPUs (Intel Xeon).", "HSE06+SOC single point with band energies (36 atoms, 4 k-points, bands at 2 k-points): 25 min on 32 vCPUs (Intel Xeon).", "Together these used 16 vCPU-hours."]}}